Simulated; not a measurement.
{"formula": "La3InCrS7", "space_group": "P1", "property": "magnetic ground state among collinear orders", "method": {"name": "r²SCAN", "program": "dft", "known_error": "On insulators without a U in our tests, it told rightly whether a magnet has a net moment or is an antiferromagnet in 124 of 135, missed measured ordered moments by 0.4 μB on average, and gave an order to 9 of 22 that really have none. Its competing phases and elements may have used any of our builds. Put on one zero, their energies agreed within 0.13 meV per atom in nine of ten, but about one magnetic run in fifty ended in another state."}, "notes": ["The moments are spins alone, and a site's is that within a sphere whose radius is about 0.4 of its atom's shortest bond.", "A label such as Cr1 counts that element's sites, in the structure's order."], "caution": "Some of these results are doubtful; see the notes after them.", "values": {"magnetic_order": "ferrimagnetic", "kind_of_order_is_decided_in_this_method": true, "net_moment_μB_per_formula_unit": 0.0, "site_moments_μB": {"Cr1": 3.3, "Cr2": -3.29, "S10": 0.04, "S8": -0.03, "S1": 0.03, "S3": -0.04}, "list_of_orders_from_another_structure_or_filling": [{"order": "parallel spins", "energy_meV_per_magnetic_atom": 0}, {"order": "spins opposed in half of the Cr–Cr pairs at 3.15 Å and 2/3 at 10.23 Å", "energy_meV_per_magnetic_atom": 0.3}, {"order": "spins opposed in none of the Cr–Cr pairs at 3.15 Å and 2/3 at 10.23 Å", "energy_meV_per_magnetic_atom": 0.5}, {"order": "spins opposed in half of the Cr–Cr pairs at 3.15 Å and none at 10.23 Å", "energy_meV_per_magnetic_atom": 2.7}, {"order": "spins opposed in all of the Cr–Cr pairs at 3.15 Å and 2/3 at 10.23 Å", "energy_meV_per_magnetic_atom": 80}, {"order": "the ground state's order (spins opposed in all of the Cr–Cr pairs at 3.15 Å and none at 10.23 Å)", "energy_meV_per_magnetic_atom": 127}]}, "structure": {"cell": {"a": 6.327, "b": 10.187, "c": 10.208, "alpha": 119.58, "beta": 90.19, "gamma": 90.57}, "sites": [["La", "1a", 0, 0, 0], ["La", "1a", 0.0028, 0.0783, 0.4801], ["La", "1a", 0.0058, 0.6021, 0.0857], ["La", "1a", 0.4981, 0.4555, 0.7099], ["La", "1a", 0.5025, 0.8539, 0.6276], ["La", "1a", 0.5109, 0.3742, 0.2306], ["In", "1a", 0.4293, 0.8951, 0.186], ["In", "1a", 0.9302, 0.5648, 0.5232], ["Cr", "1a", 0.3081, 0.2293, 0.8611], ["Cr", "1a", 0.8068, 0.2321, 0.8585], ["S", "1a", 0.0279, 0.3207, 0.0904], ["S", "1a", 0.0678, 0.3574, 0.7673], ["S", "1a", 0.0908, 0.9976, 0.7207], ["S", "1a", 0.2594, 0.7423, 0.9376], ["S", "1a", 0.2633, 0.1437, 0.2819], ["S", "1a", 0.2631, 0.8019, 0.343], ["S", "1a", 0.3097, 0.5581, 0.5191], ["S", "1a", 0.5328, 0.4617, 0.9965], ["S", "1a", 0.5635, 0.0957, 0.945], ["S", "1a", 0.5915, 0.135, 0.6277], ["S", "1a", 0.7618, 0.3159, 0.4335], ["S", "1a", 0.7622, 0.7147, 0.7711], ["S", "1a", 0.7633, 0.6619, 0.3702], ["S", "1a", 0.809, 0.8924, 0.1868]], "relaxed_in": "r²SCAN", "starting_structure": "a guess, made by putting other elements into a known structure and scaling its cell"}, "ground_state": {"method": "r²SCAN", "program": "dft", "energy_above_hull_meV_per_atom": 28}, "notes_on_the_results": {"notes": ["By their coarse meshes of k-points, the list's energies can be several meV off.", "The runs in the list of orders had another structure, spin state or filling of the orbitals than the ground state, so their energies don't measure the coupling of its spins.", "The crystal's relaxation began in space group P6_3 with 24 atoms in the primitive cell, and didn't keep that symmetry.", "Its opposed Cr moments are equal, as in an antiferromagnet, and it counts as ferrimagnetic only because no symmetry relates their sites. Spins are opposed in all of the Cr1–Cr2 pairs at 3.16 Å and in all at 3.17 Å.", "This is the lowest state found from six collinear starts. The list's distances and energies, per Cr, are from rougher runs with fewer k-points, on the structure to which parallel spins first relaxed. With the two compared states relaxed and with the full k-points, this state lies 25 meV per Cr below parallel spins. In the list, the states at 0 and +127 are metals.", "This order ends lower than in the list, after a relaxation that strains the crystal by up to 1.0% and shifts atoms by up to 0.25 Å.", "Parallel spins gain 33 meV per Cr by a distortion that changes the crystal's symmetry, to which an opposed order led, and the comparison allows for that.", "Without a U, the gap in r²SCAN of a compound with moments on an open d shell can be several times too narrow."]}}